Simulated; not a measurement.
{"material": "Pnma YF₃(010) on Pnma Sb₂S₃(100)", "family": "junctions of semiconductors and insulators", "design": {"substrate": "Sb2S3", "film": "YF3", "fit": 1}, "method": "One abrupt interface between two stoichiometric slabs in vacuum, at 0 K, with the film strained to the substrate. Indices are on the axes of each space group's standard setting. Each crystal was relaxed beforehand in r²SCAN+rVV10 in VASP. The learned potential PET-MAD ranked its faces and endings, and with D3 chose the arrangement, and but for magnetic metals and some other magnets set the film's thinning and inner displacements and each slab's far face, which DFT holds as they are. r²SCAN+rVV10 in our DFT code (PAW, 480 eV, dipole correction) relaxed up to 6 Å on each side of the interface, and the same atoms of each slab alone, for up to three pairs of endings. The values are those of the pair with the highest work of separation less the cost of its two cuts, which is the potential's less what the bare slabs gain in DFT. Band edges are those of the unstrained bulk crystals in HSE06, plus any spin–orbit shift from r²SCAN in VASP, lined up by the atoms' potentials in each slab's middle, and followed to the interface along any field there.", "check_against_measurements": {"summary": "The valence offsets were compared with published measurements on 103 pairs, whatever face was measured, and the conduction offsets on 40, many of them derived from measured gaps. They were 0.91 and 0.93 eV off (root mean square). Half of the valence offsets were within 0.38 eV, but 19 missed by over 1 eV, and the worst by 3.9 eV. Sorted afterwards, those with a face that is said to be made neutral by a partly filled plane, or with a warning of a field, did no better than predicting no change, and those with a gap of over 6 eV were about 1.2 eV off. The work and the dipole are unchecked. About a fifth of the library was added after this comparison: most of its magnets, ordered alloys and semimetals, every crystal of over 24 atoms, and those with Pr, Nd or a noble gas.", "properties": {"valence offset": {"bar": "missed, with a mean error in a change of 0.92 eV, against a bar of 0.35 and 1.76 for predicting no change", "least_change_taken_as_resolved": "0.95 eV"}, "conduction offset": {"bar": "missed, with a mean error in a change of 0.70 eV, against a bar of 0.35 and 1.42 for predicting no change", "least_change_taken_as_resolved": "0.95 eV"}}}, "warnings": ["Nothing tests whether the two crystals would react, or whether this interface could be grown. Other faces, endings or oxygen contents can give very different values."], "substrate": {"formula": "Sb2S3", "space_group": "Pnma", "lattice_lengths_A": [11.443, 3.839, 11.22], "face": "(100)", "cells_in_the_ending": 1, "outer_planes_before_relaxing": "S, SbS at 0.8 Å, SbS at 1.9 Å, SbS at 2.8 Å", "hse06_gap_eV": 1.78, "r2scan_rvv10_gap_without_spin_orbit_coupling_eV": 1.47, "spin_orbit_coupling_included": true, "bare_ionisation_energy_eV": 5.79, "bare_electron_affinity_eV": 4.0}, "film": {"formula": "YF3", "space_group": "Pnma", "lattice_lengths_A": [6.37, 6.835, 4.34], "face": "(010)", "cells_in_the_ending": 1, "outer_planes_before_relaxing": "F₂, Y₂F₂ at 1.3 Å, F₂ at 2.6 Å", "note": "The lattice lengths are the unstrained crystal's, and the bare levels the strained film's.", "hse06_gap_eV": 10.31, "r2scan_rvv10_gap_without_spin_orbit_coupling_eV": 8.72, "spin_orbit_coupling_included": true, "bare_ionisation_energy_eV": 10.76, "bare_electron_affinity_eV": 0.45}, "fit": "3 cells of YF₃(010) on 2 of Sb₂S₃(100), with [101] along [010], in 86.1 Å² and 224 atoms; the film is strained by +4.9% and −0.9% in the plane and −0.8% along its normal", "values": {"valence_offset_eV": -4.49, "conduction_offset_eV": 4.04, "work_of_separation_J_per_m2": 0.29, "shortest_distance_across_A": 2.66, "interface_dipole_eV": 0.49, "alignment": "straddling (type I), with the lower conduction edge in Sb₂S₃ and the higher valence edge in Sb₂S₃"}, "standard_errors": {}, "definitions": {"valence_offset_eV": "The film's valence edge less the substrate's.", "conduction_offset_eV": "The film's conduction edge less the substrate's.", "work_of_separation_J_per_m2": "The energy to part the interface into two relaxed slabs, with the film still strained.", "shortest_distance_across_A": "The shortest distance between an atom of the substrate and one of the film.", "interface_dipole_eV": "How far joining raises the film's levels against the substrate's, from where a common vacuum level puts them."}, "search": ["the learned potential PET-MAD, with D3's dispersion, relaxed 32 placings, and has a work of separation of 0.31 J/m² for this one", "Sb₂S₃ ends, before relaxing and in one cell of its face, in S, SbS at 0.8 Å, SbS at 1.9 Å, SbS at 2.8 Å", "YF₃ ends, before relaxing and in one cell of its face, in F₂, Y₂F₂ at 1.3 Å, F₂ at 2.6 Å"], "other_endings": [], "bonding": "shortest distance across 2.66 Å (F–Sb, the film's atom first); contacts within 1.17 times their covalent radii and 0.7 Å of both atoms' shortest: Y–S 2.3 per nm² at 3.08–3.11 Å", "structure": {"cell_A": [[7.678, 0.0, 0.0], [0.0, 11.22, 0.0], [0.0, 0.0, 57.6]], "symbols": "S Sb S S Sb Sb S S Sb S S Sb S S Sb Sb S S Sb S S Sb S S Sb Sb S S Sb S S Sb S S Sb Sb S S Sb S S Sb S S Sb Sb S S Sb S S Sb S S Sb Sb S S Sb S S Sb S S Sb Sb S S Sb S S Sb S S Sb Sb S S Sb S F F Y Y F F F F F F Y Y F F F F F F Y Y F F F F F F Y Y F F F F F F Y Y F F F F F F Y Y F F F F F F Y Y F F F F F F Y Y F F F F F F Y Y F F F F F F Y Y F F F F F F Y Y F F F F F F Y Y F F F F F F Y Y F F F F F F Y Y F F F F F F Y Y F F F F F F Y Y F F F F F F Y Y F F F F F F Y Y F F F F", "substrate_atoms": 80, "positions_from_the_learned_potential_A": [[0.95, 2.08, 7.23], [2.87, 0.43, 7.92], [2.87, 4.95, 7.97], [0.96, 9.77, 9.05], [0.95, 3.83, 9.16], [2.87, 7.6, 9.91], [2.87, 1.31, 10.19], [0.95, 6.25, 10.94], [0.95, 10.8, 11.28], [2.87, 9.02, 11.96], [0.96, 3.47, 12.96], [2.88, 5.22, 13.61], [2.88, 0.68, 13.88], [0.96, 6.98, 14.73], [0.96, 1.95, 14.98], [2.88, 9.27, 15.63], [2.88, 4.24, 15.88], [0.96, 10.54, 16.73], [0.96, 6.0, 17.0], [2.88, 7.75, 17.65], [0.96, 2.14, 18.68], [2.88, 0.39, 19.33], [2.88, 4.93, 19.61], [0.96, 9.85, 20.45], [0.96, 3.66, 20.7], [2.88, 7.56, 21.35], [2.88, 1.37, 21.6], [0.96, 6.29, 22.45], [0.96, 10.83, 22.72], [2.88, 9.08, 23.37], [1.04, 3.35, 24.35], [2.91, 5.13, 24.99], [2.9, 0.57, 25.43], [0.96, 6.87, 26.14], [0.96, 2.04, 26.46], [2.9, 9.65, 27.01], [2.91, 4.14, 27.25], [1.0, 10.55, 28.39], [1.04, 6.01, 28.45], [2.99, 7.55, 29.02], [4.79, 2.08, 7.23], [6.71, 0.43, 7.92], [6.71, 4.95, 7.97], [4.79, 9.77, 9.05], [4.79, 3.83, 9.16], [6.71, 7.6, 9.91], [6.71, 1.31, 10.19], [4.79, 6.25, 10.94], [4.79, 10.8, 11.28], [6.71, 9.02, 11.96], [4.8, 3.47, 12.96], [6.72, 5.22, 13.61], [6.72, 0.68, 13.88], [4.8, 6.98, 14.73], [4.8, 1.95, 14.98], [6.72, 9.27, 15.63], [6.72, 4.24, 15.88], [4.8, 10.54, 16.73], [4.8, 6.0, 17.0], [6.72, 7.75, 17.65], [4.8, 2.14, 18.68], [6.72, 0.39, 19.33], [6.72, 4.93, 19.61], [4.8, 9.85, 20.45], [4.8, 3.66, 20.7], [6.72, 7.56, 21.35], [6.72, 1.37, 21.6], [4.8, 6.29, 22.45], [4.8, 10.83, 22.72], [6.72, 9.08, 23.37], [4.79, 3.36, 24.35], [6.77, 5.24, 25.04], [6.75, 0.65, 25.42], [4.88, 6.87, 26.08], [4.86, 2.04, 26.44], [6.75, 9.48, 27.16], [6.77, 4.03, 27.2], [4.79, 10.57, 28.35], [4.85, 5.95, 28.36], [6.74, 7.69, 29.02], [1.0, 10.6, 50.37], [6.63, 8.05, 50.35], [2.83, 10.41, 49.12], [7.02, 9.87, 49.11], [6.68, 0.94, 49.16], [4.77, 9.33, 49.23], [6.68, 8.04, 47.8], [1.02, 10.74, 47.79], [0.63, 2.05, 46.99], [6.31, 10.5, 46.98], [4.46, 10.94, 45.69], [0.34, 0.14, 45.7], [0.73, 9.02, 45.69], [2.49, 0.79, 45.68], [6.31, 10.48, 44.42], [0.59, 2.06, 44.42], [0.99, 10.78, 43.57], [6.72, 7.98, 43.56], [2.84, 10.32, 42.3], [6.96, 9.9, 42.3], [6.57, 1.03, 42.3], [4.81, 9.24, 42.3], [6.71, 7.98, 41.03], [0.99, 10.78, 41.03], [0.59, 2.06, 40.18], [6.31, 10.48, 40.18], [4.46, 10.94, 38.91], [0.34, 0.14, 38.91], [0.73, 9.02, 38.91], [2.49, 0.81, 38.91], [6.31, 10.48, 37.64], [0.59, 2.06, 37.64], [0.99, 10.78, 36.79], [6.72, 7.98, 36.78], [2.86, 10.31, 35.53], [6.97, 9.91, 35.52], [6.59, 1.01, 35.54], [4.83, 9.26, 35.55], [6.62, 8.02, 34.2], [1.04, 10.74, 34.21], [0.58, 1.94, 33.37], [6.38, 10.55, 33.38], [4.54, 10.89, 32.11], [0.5, 0.07, 32.04], [0.7, 8.99, 32.04], [2.65, 0.9, 32.08], [6.43, 10.65, 30.88], [0.75, 1.9, 30.79], [3.56, 6.86, 50.37], [1.51, 4.31, 50.35], [5.39, 6.67, 49.12], [1.9, 6.13, 49.11], [1.56, 8.42, 49.16], [7.33, 5.59, 49.23], [1.56, 4.3, 47.8], [3.58, 7.0, 47.79], [3.19, 9.53, 46.99], [1.2, 6.76, 46.98], [7.02, 7.2, 45.69], [2.9, 7.62, 45.7], [3.29, 5.28, 45.69], [5.05, 8.27, 45.68], [1.2, 6.74, 44.42], [3.15, 9.54, 44.42], [3.55, 7.04, 43.57], [1.6, 4.24, 43.56], [5.4, 6.58, 42.3], [1.84, 6.16, 42.3], [1.45, 8.51, 42.3], [7.37, 5.5, 42.3], [1.6, 4.24, 41.03], [3.55, 7.04, 41.03], [3.15, 9.54, 40.18], [1.19, 6.74, 40.18], [7.02, 7.2, 38.91], [2.9, 7.62, 38.91], [3.29, 5.28, 38.91], [5.05, 8.29, 38.91], [1.2, 6.74, 37.64], [3.15, 9.54, 37.64], [3.55, 7.04, 36.79], [1.6, 4.24, 36.78], [5.38, 6.59, 35.53], [1.83, 6.16, 35.51], [1.44, 8.5, 35.53], [7.36, 5.52, 35.53], [1.5, 4.23, 34.19], [3.53, 7.03, 34.21], [3.21, 9.5, 33.44], [1.1, 6.8, 33.45], [6.92, 7.2, 32.11], [2.76, 7.68, 32.1], [3.16, 5.39, 32.09], [4.99, 8.28, 31.93], [1.05, 6.65, 30.99], [3.02, 9.73, 31.0], [6.12, 3.12, 50.37], [4.07, 0.57, 50.35], [0.27, 2.93, 49.12], [4.46, 2.39, 49.11], [4.12, 4.68, 49.16], [2.21, 1.85, 49.23], [4.12, 0.56, 47.8], [6.14, 3.26, 47.79], [5.75, 5.79, 46.99], [3.75, 3.02, 46.98], [1.9, 3.46, 45.69], [5.46, 3.88, 45.7], [5.85, 1.54, 45.69], [7.61, 4.53, 45.68], [3.75, 3.0, 44.42], [5.7, 5.8, 44.42], [6.11, 3.3, 43.57], [4.16, 0.5, 43.56], [0.28, 2.84, 42.3], [4.4, 2.42, 42.3], [4.01, 4.77, 42.3], [2.25, 1.76, 42.3], [4.16, 0.5, 41.03], [6.11, 3.3, 41.03], [5.71, 5.8, 40.18], [3.75, 3.0, 40.18], [1.9, 3.46, 38.91], [5.46, 3.88, 38.91], [5.85, 1.54, 38.91], [7.61, 4.55, 38.91], [3.75, 3.0, 37.64], [5.7, 5.8, 37.64], [6.11, 3.3, 36.79], [4.16, 0.5, 36.78], [0.28, 2.82, 35.51], [4.4, 2.42, 35.53], [4.0, 4.77, 35.51], [2.25, 1.76, 35.5], [4.18, 0.5, 34.24], [6.1, 3.26, 34.23], [5.74, 5.76, 33.41], [3.69, 3.06, 33.43], [1.89, 3.32, 32.09], [5.36, 3.88, 32.14], [5.61, 1.67, 31.95], [7.58, 4.26, 31.9], [3.69, 3.3, 30.76], [5.73, 5.7, 30.89]], "relaxed_positions_A": [[0.95, 2.08, 7.23], [2.87, 0.43, 7.92], [2.87, 4.95, 7.97], [0.96, 9.77, 9.05], [0.95, 3.83, 9.16], [2.87, 7.6, 9.91], [2.87, 1.31, 10.19], [0.95, 6.25, 10.94], [0.95, 10.8, 11.28], [2.87, 9.02, 11.96], [0.96, 3.47, 12.96], [2.88, 5.22, 13.61], [2.88, 0.68, 13.88], [0.96, 6.98, 14.73], [0.96, 1.95, 14.98], [2.88, 9.27, 15.63], [2.88, 4.24, 15.88], [0.96, 10.54, 16.73], [0.96, 6.0, 17.0], [2.88, 7.75, 17.65], [0.96, 2.14, 18.68], [2.88, 0.39, 19.33], [2.88, 4.93, 19.61], [0.96, 9.85, 20.45], [0.96, 3.66, 20.7], [2.88, 7.56, 21.35], [2.88, 1.37, 21.6], [0.96, 6.29, 22.45], [0.96, 10.83, 22.72], [2.88, 9.08, 23.37], [1.03, 3.37, 24.35], [2.91, 5.15, 24.97], [2.9, 0.58, 25.42], [0.96, 6.91, 26.12], [0.96, 2.04, 26.44], [2.89, 9.64, 27.06], [2.91, 4.18, 27.24], [1.0, 10.58, 28.4], [1.02, 6.05, 28.42], [2.97, 7.6, 29.03], [4.79, 2.08, 7.23], [6.71, 0.43, 7.92], [6.71, 4.95, 7.97], [4.79, 9.77, 9.05], [4.79, 3.83, 9.16], [6.71, 7.6, 9.91], [6.71, 1.31, 10.19], [4.79, 6.25, 10.94], [4.79, 10.8, 11.28], [6.71, 9.02, 11.96], [4.8, 3.47, 12.96], [6.72, 5.22, 13.61], [6.72, 0.68, 13.88], [4.8, 6.98, 14.73], [4.8, 1.95, 14.98], [6.72, 9.27, 15.63], [6.72, 4.24, 15.88], [4.8, 10.54, 16.73], [4.8, 6.0, 17.0], [6.72, 7.75, 17.65], [4.8, 2.14, 18.68], [6.72, 0.39, 19.33], [6.72, 4.93, 19.61], [4.8, 9.85, 20.45], [4.8, 3.66, 20.7], [6.72, 7.56, 21.35], [6.72, 1.37, 21.6], [4.8, 6.29, 22.45], [4.8, 10.83, 22.72], [6.72, 9.08, 23.37], [4.79, 3.38, 24.35], [6.76, 5.26, 25.03], [6.75, 0.66, 25.41], [4.87, 6.91, 26.07], [4.85, 2.04, 26.44], [6.74, 9.49, 27.18], [6.76, 4.08, 27.2], [4.79, 10.6, 28.36], [4.84, 5.99, 28.34], [6.74, 7.73, 29.06], [1.0, 10.6, 50.36], [6.62, 8.05, 50.35], [2.83, 10.41, 49.11], [7.01, 9.88, 49.1], [6.67, 0.94, 49.15], [4.77, 9.33, 49.22], [6.67, 8.04, 47.79], [1.02, 10.74, 47.79], [0.63, 2.05, 46.99], [6.31, 10.5, 46.98], [4.45, 10.94, 45.69], [0.33, 0.14, 45.69], [0.72, 9.02, 45.68], [2.48, 0.79, 45.67], [6.31, 10.48, 44.41], [0.58, 2.06, 44.42], [0.98, 10.78, 43.57], [6.71, 7.99, 43.56], [2.83, 10.32, 42.29], [6.96, 9.9, 42.29], [6.56, 1.03, 42.29], [4.81, 9.24, 42.29], [6.71, 7.98, 41.03], [0.98, 10.79, 41.02], [0.58, 2.06, 40.17], [6.31, 10.48, 40.18], [4.46, 10.95, 38.9], [0.33, 0.14, 38.9], [0.72, 9.02, 38.9], [2.48, 0.81, 38.9], [6.31, 10.48, 37.63], [0.58, 2.06, 37.64], [0.98, 10.78, 36.79], [6.71, 7.99, 36.78], [2.86, 10.32, 35.52], [6.98, 9.91, 35.51], [6.59, 1.01, 35.54], [4.83, 9.27, 35.56], [6.61, 8.04, 34.2], [1.05, 10.73, 34.21], [0.58, 1.93, 33.39], [6.38, 10.56, 33.4], [4.54, 10.89, 32.12], [0.5, 0.06, 32.05], [0.69, 8.98, 32.05], [2.64, 0.9, 32.09], [6.42, 10.67, 30.91], [0.73, 1.88, 30.81], [3.56, 6.86, 50.36], [1.5, 4.31, 50.35], [5.38, 6.67, 49.11], [1.89, 6.14, 49.1], [1.55, 8.42, 49.15], [7.33, 5.59, 49.22], [1.56, 4.3, 47.79], [3.58, 7.0, 47.79], [3.19, 9.53, 46.99], [1.19, 6.76, 46.98], [7.01, 7.2, 45.69], [2.89, 7.62, 45.69], [3.28, 5.28, 45.68], [5.04, 8.27, 45.67], [1.19, 6.74, 44.41], [3.14, 9.54, 44.42], [3.54, 7.04, 43.57], [1.59, 4.25, 43.56], [5.39, 6.58, 42.29], [1.84, 6.16, 42.29], [1.45, 8.51, 42.29], [7.37, 5.5, 42.29], [1.59, 4.24, 41.03], [3.54, 7.05, 41.02], [3.14, 9.54, 40.17], [1.19, 6.74, 40.18], [7.02, 7.21, 38.9], [2.89, 7.62, 38.9], [3.28, 5.28, 38.9], [5.04, 8.29, 38.9], [1.19, 6.74, 37.63], [3.14, 9.54, 37.64], [3.54, 7.04, 36.79], [1.59, 4.25, 36.78], [5.38, 6.6, 35.52], [1.83, 6.16, 35.5], [1.44, 8.51, 35.54], [7.35, 5.54, 35.54], [1.48, 4.24, 34.19], [3.53, 7.03, 34.21], [3.22, 9.49, 33.46], [1.1, 6.81, 33.47], [6.92, 7.18, 32.12], [2.76, 7.68, 32.1], [3.18, 5.39, 32.1], [4.99, 8.27, 31.94], [1.06, 6.62, 31.02], [3.0, 9.74, 31.04], [6.12, 3.12, 50.36], [4.06, 0.57, 50.35], [0.27, 2.93, 49.11], [4.45, 2.4, 49.1], [4.11, 4.68, 49.15], [2.21, 1.85, 49.22], [4.12, 0.56, 47.79], [6.13, 3.26, 47.79], [5.75, 5.79, 46.99], [3.75, 3.02, 46.98], [1.9, 3.46, 45.69], [5.45, 3.88, 45.69], [5.84, 1.54, 45.68], [7.6, 4.53, 45.67], [3.75, 3.0, 44.41], [5.7, 5.8, 44.42], [6.1, 3.3, 43.57], [4.15, 0.51, 43.56], [0.27, 2.84, 42.29], [4.4, 2.42, 42.29], [4.0, 4.77, 42.29], [2.25, 1.76, 42.29], [4.15, 0.5, 41.03], [6.1, 3.31, 41.02], [5.7, 5.8, 40.17], [3.75, 3.0, 40.18], [1.9, 3.47, 38.9], [5.45, 3.88, 38.9], [5.84, 1.54, 38.9], [7.6, 4.55, 38.9], [3.75, 3.0, 37.63], [5.7, 5.8, 37.64], [6.1, 3.3, 36.79], [4.15, 0.51, 36.78], [0.27, 2.83, 35.5], [4.39, 2.42, 35.52], [4.0, 4.77, 35.52], [2.25, 1.77, 35.51], [4.17, 0.51, 34.24], [6.08, 3.25, 34.23], [5.75, 5.76, 33.43], [3.67, 3.07, 33.45], [1.87, 3.31, 32.1], [5.32, 3.89, 32.15], [5.57, 1.68, 31.97], [7.55, 4.23, 31.93], [3.66, 3.29, 30.79], [5.73, 5.7, 30.92]], "largest_force_eV_per_A": 0.066}, "run_times": ["structure search with the learned potential PET-MAD and D3 (224 atoms): 474 s on 16 vCPUs (AMD EPYC).", "r²SCAN+rVV10 potentials and edges of a bulk crystal in our DFT code, 2 runs (16 to 20 atoms): 5 to 6 s each on 16 vCPUs (AMD EPYC).", "HSE06 band edges of a bulk crystal in our DFT code, 2 runs (16 to 20 atoms): 9 to 18 s each on 16 vCPUs (AMD EPYC, Intel Xeon).", "r²SCAN+rVV10 relaxation of a slab in our DFT code, 3 runs (80 to 224 atoms): 50 to 825 s each on 16 vCPUs (AMD EPYC, Intel Xeon).", "r²SCAN+rVV10 single point of a slab in our DFT code, 3 runs (80 to 224 atoms): 35 to 325 s each on 16 vCPUs (AMD EPYC, Intel Xeon)."]}